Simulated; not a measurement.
{"property": "local vibrational modes of a defect", "host": "zinc-blende BAs", "formula": "BAs", "defect": "As on a site of B paired with C on a site of As", "symbol": "As_B–C_As", "charge": "-1", "space_group_of_the_host": "F-43m", "series": ["Local modes of C on a site of As paired with another defect, in zinc-blende BAs", "Local modes of As_B–C_As in zinc-blende BAs, by charge", "Local modes of As_B–C_As(-1) across hosts"], "method": "Every value is calculated by DFT, and not measured, in the plane-wave PAW program VASP 6.6.1, and is in the meta-GGA r²SCAN unless it's under another method's name. The cell has 64 sites, on the lattice of r²SCAN in our DFT code, with a shifted 2×2×2 k-mesh, a cutoff of 500 eV and the PAW files As_GW, B_GW and C_GW_new. Its charge has a uniform background, and its forces no correction for that. Each run began with a rough one in PBEsol, from neutral atoms, whose mismatch in charge can set off a BRMIX warning there. The form and spin that it starts from were the lowest at this charge in HSE06, in a search of many sites, shapes and spins in our DFT code, on an earlier build, in which this charge is stable for some Fermi levels. That leaves out states whose carrier spreads into the host's bands. Such a search misses a lower form in about 4% of cases. r²SCAN relaxed that start, and moved the light atom (C#1) by ±0.02 Å along three axes. The other force constants began as the perfect supercell's in r²SCAN, with guessed springs for new bonds. Those that a local mode needs were then calculated, by further moves along it, until at least 95% of it lay along calculated moves. That analysis is by our own code. To compare methods, the GGAs PBEsol and RPBE were each set to relax the defect in that cell, and to move it there along the highest of those modes, up to three (only the highest of a degenerate set), allowing for a small change in their shape. All keep that one lattice. Each method's own would change its values. There is no dispersion term, spin–orbit coupling, temperature or zero-point expansion of the lattice.", "lab_check": "For modes of heavier atoms, r²SCAN passed a check against 45 measured lines in semiconductors, with none in an oxide. It found no mode for one. Its harmonic values of the rest were 2.0% off on average and 9% at worst, and its changes between defects in one host were 8% off, with the right sign in 269 of the 270 that were over 3%. HSE06 was about 2% off, and PBEsol and RPBE 3 to 4% too low. Over both H and heavier atoms, 45 isotope shifts were 4.6% off. Most of the measured lines were read in abstracts, reviews and tables, and no mode in a gap of the host's bands was among them.", "known_error": "No larger cell was tried in this host. In silicon, a cell of this size with this k-mesh mostly gave wavenumbers up to 3% lower than one of 216 sites, and another structure for H beside Pt or Ag. Harder PAW files at 950 eV changed 115 defects' modes by 0.5% on average and 7% at most. Moving every atom changed three defects' by at most 0.2%. A mode near a band's edge can count as local in one cell and not in another, and one can be missed if it's weakly localised, above all in a gap, or if it lies mostly on a displaced neighbour. Under 1,000 cm⁻¹ HSE06's values, which come from its forces, are now and then rough. ", "definitions": "A local mode here lies outside the perfect crystal's phonon bands (over 1% above their top, or in a gap and 2.5% clear of them), and has at least 30% of its kinetic energy on the light atoms and their neighbours. The defect's other atoms may have modes of their own, which are given apart, and only where they were calculated and lie over 2% above the bands. The point group is that of the atoms within about 3 Å of the defect, to 0.05 Å. Modes that it makes degenerate are given as one, at their mean, since the cell's shape and its k-points can split them, and can lower the point group too. Wavenumbers are harmonic unless they're called anharmonic, and are for each element's commonest isotope. Whether a mode shows in infrared absorption or Raman scattering isn't calculated. A light atom's force constants and own wavenumbers are with every other atom held, along its three principal axes, and aren't lines of a spectrum. Its quartiles are those of the wavenumbers among which its kinetic energy along that axis is shared once all atoms move. Inside the host's bands these are rough, since they rest mostly on the perfect crystal's force constants, and are no sharp lines. A small v is a vacancy.", "notes": ["A light atom's bond is 2.1% off that of the search, whose cell had 216 sites, so this cell may be too small for it.", "In a cell of 64 sites with one k-point its structure, its electrons or its highest mode changed, so the methods aren't compared there, and HSE06 wasn't run.", "Its values may then still depend on the cell's size and the k-points."], "structure_in_r²SCAN": {"shape": "One C lies 0.52 Å from a 4-fold site of As, with 3 B at 1.64 Å and 1 As at 2.17 Å. One As lies 0.42 Å from a 4-fold site of B, with 1 C at 2.17 Å, 3 As at 2.46 Å and 3 B at 2.90 Å. Those two atoms are 2.17 Å apart.", "point_group": "C3v", "atoms_Å": {"C#1": "0.000 0.000 0.000", "B#2": "0.796 1.197 -0.796", "B#3": "-1.197 -0.796 -0.796", "B#4": "0.796 -0.796 1.197", "As#5": "-1.255 1.255 1.255", "B#6": "3.265 3.851 -0.894", "B#7": "5.718 6.304 -0.894", "B#8": "0.894 -3.265 3.851", "B#9": "3.265 -0.894 3.851"}, "largest_force_left_eV/Å": 0.007}, "electrons_in_r²SCAN": {"net_spin_μB": 0, "least_gap_within_one_spin_at_the_k_point_eV": 0.52, "energies_of_other_net_spins_above_it_unrelaxed_eV": {"2 μB": 0.57}}, "top_of_the_host's_phonon_bands_in_r²SCAN": "732 cm⁻¹, from the force constants of a perfect cell of 216 sites. Those lack the long-range field of the longest longitudinal optical waves, which may lie higher, or in a gap. Without that field a gap among the optical bands can also close, and a mode in it then isn't listed.", "local_modes": [{"r²SCAN_wavenumber_cm⁻¹": 845, "degeneracy": 2, "split_in_this_cell_into_cm⁻¹": [845, 845], "lies": "16% above the host's phonon bands", "shares_of_its_kinetic_energy": {"C#1": 0.59, "B#2": 0.13, "B#3": 0.13, "B#4": 0.13}, "isotopes_in_r²SCAN": [{"change": "¹³C in place of ¹²C at C#1", "wavenumber_cm⁻¹": 826, "shift_cm⁻¹": -19.2}], "by_method_cm⁻¹": {"r²SCAN": 845, "PBEsol": 856, "RPBE": 859}, "methods'_range_as_%_of_their_mean": 1.6}, {"r²SCAN_wavenumber_cm⁻¹": 575, "degeneracy": 2, "split_in_this_cell_into_cm⁻¹": [575, 575], "lies": "in the gap between the host's phonon bands, from 324 to 615 cm⁻¹", "motion": "It's mostly a motion of other atoms, with under a tenth of its kinetic energy on C#1.", "shares_of_its_kinetic_energy": {"B#3": 0.2, "B#4": 0.18, "B#2": 0.14, "B#7": 0.06, "B#8": 0.06, "B#9": 0.05, "B#6": 0.05}, "by_method_cm⁻¹": {"r²SCAN": 575, "PBEsol": 571, "RPBE": 579}, "methods'_range_as_%_of_their_mean": 1.3}, {"r²SCAN_wavenumber_cm⁻¹": 412, "degeneracy": 1, "lies": "in the gap between the host's phonon bands, from 324 to 615 cm⁻¹", "shares_of_its_kinetic_energy": {"C#1": 0.71, "B#3": 0.03, "B#4": 0.03, "B#2": 0.03}, "moves_for_a_longest_of_1": {"C#1": "0.58 -0.57 -0.58", "B#2": "0.10 -0.16 -0.10", "B#3": "0.17 -0.09 -0.10", "B#4": "0.10 -0.09 -0.18"}, "changes_of_bonds_with_those_moves": {"C#1–B#2": -0.17, "C#1–B#3": -0.17, "C#1–B#4": -0.17, "C#1–As#5": 0.99}, "direction_of_C#1's_move": "1° from a ⟨111⟩ direction", "isotopes_in_r²SCAN": [{"change": "¹³C in place of ¹²C at C#1", "wavenumber_cm⁻¹": 400, "shift_cm⁻¹": -11.6}], "by_method_cm⁻¹": {"r²SCAN": 412, "PBEsol": 421, "RPBE": 426}, "methods'_range_as_%_of_their_mean": 3.4}, {"r²SCAN_wavenumber_cm⁻¹": 392, "degeneracy": 2, "split_in_this_cell_into_cm⁻¹": [393, 391], "lies": "in the gap between the host's phonon bands, from 324 to 615 cm⁻¹", "shares_of_its_kinetic_energy": {"C#1": 0.28, "B#3": 0.18, "B#2": 0.18, "B#4": 0.18}, "isotopes_in_r²SCAN": [{"change": "¹³C in place of ¹²C at C#1", "wavenumber_cm⁻¹": 387, "shift_cm⁻¹": -4.6}]}], "light_atoms_in_r²SCAN": [{"atom": "C#1", "neighbours_Å": {"B#2": 1.644, "B#3": 1.644, "B#4": 1.644, "As#5": 2.174}, "principal_axes": [{"axis": "-0.48 -0.81 0.34", "force_constant_eV/Å²": 21.9, "own_wavenumber_cm⁻¹": 704, "quartiles_cm⁻¹": [390, 850, 850]}, {"axis": "0.66 -0.08 0.74", "force_constant_eV/Å²": 21.8, "own_wavenumber_cm⁻¹": 704, "quartiles_cm⁻¹": [390, 840, 840]}, {"axis": "-0.58 0.58 0.58", "force_constant_eV/Å²": 8.5, "own_wavenumber_cm⁻¹": 439, "quartiles_cm⁻¹": [410, 410, 410]}]}], "bonds_by_method_Å": {"mean from C#1 to B#2, B#3 and B#4": {"r²SCAN": 1.644, "PBEsol": 1.644, "RPBE": 1.645}}, "host_crystal": {"primitive_cell_Å": ["2.3922 -2.3922 0.0000", "-2.3922 0.0000 -2.3922", "2.3922 2.3922 0.0000"], "supercell_matrices": {"64 sites": [[-2, 0, 2], [-2, 0, -2], [-2, -4, -2]]}}, "run_times": ["r²SCAN relaxation, force constants and local modes, in VASP, in the small cell, on a 2×2×2 k-mesh (64 atoms): 4,826 s on 16 vCPUs (AMD EPYC).", "r²SCAN relaxation and displacements, in VASP, in the small cell (64 atoms): 402 s on 16 vCPUs (AMD EPYC).", "PBEsol relaxation and displacements, in VASP, in the small cell, on a 2×2×2 k-mesh (64 atoms): 296 s on 16 vCPUs (Intel Xeon).", "RPBE relaxation and displacements, in VASP, in the small cell, on a 2×2×2 k-mesh (64 atoms): 404 s on 16 vCPUs (AMD EPYC).", "r²SCAN single point at another spin, in VASP, in the small cell, on a 2×2×2 k-mesh (64 atoms): 100 s on 32 vCPUs (AMD EPYC)."]}